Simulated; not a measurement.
{"fragment": "SiH2Cl", "formula": "SiH2Cl", "covered_by": "O*, about 13.4 a nm²", "face": "CsCl-type RuSi(110)", "about": "Part of a network of reactions for the thermal atomic layer deposition of RuSi on itself. The slab was cut from the crystal at rev-vdW-DF2's lattice (a = 2.931 Å), and is 6.3 Å thick, with its lowest 50% of atoms held and Ru and Si outermost. In rev-vdW-DF2 it had the lowest surface energy of 8 endings of 5 low-index faces that aren't polar, each in its smallest cell, at chemical potentials midway between those of the film's equilibria with its two neighbouring solids. In rev-vdW-DF2's tests of this slab with Cl, CO and an adatom, a finer k-mesh than the energies' moved an energy of adsorption by up to 0.03 eV (1.5%), a wider cell (where the site was the same) by 0.02 eV (1.1%), and more held layers by 0.04 eV (2.2%), where the percentages are of those energies' mean size. The film is taken to be this form of the crystal, though it may grow in another, or be amorphous.", "method": "Plane-wave PAW DFT. rev-vdW-DF2 made the structures and vibrations, from starts that learned potentials proposed, and r²SCAN+rVV10, optB88-vdW and RPBE are single points on those structures. optB88-vdW is close kin to rev-vdW-DF2, so their agreement shows little. RPBE has no dispersion, so it binds large fragments too weakly, to the slab and to each other. A star marks what is adsorbed. Energies are electronic, with no zero-point energy unless they say so. PET-MAD ran with D3 dispersion.", "no_result": "In DFT no start left it on the surface with the layer and the slab whole, and with no bond to a spectator that would count here as another species. That doesn't show that it can't bind.", "run_times": ["a search for a fragment's layers with the learned potential PET-MAD (84 atoms): 2,364 s on 16 vCPUs (AMD EPYC).", "anneals by molecular dynamics, and relaxations with a learned potential, and not DFT (77 atoms): 100 s on one shared H100.", "relaxations with a learned potential, and not DFT, 2 runs (77 to 81 atoms): 1 to 2 s each on one shared H100.", "rev-vdW-DF2 relaxation of a slab, 7 runs (77 to 81 atoms): 63 to 184 s each on 16 vCPUs (AMD EPYC, Intel Xeon).", "rev-vdW-DF2 single point on a slab, with a search for lower electronic states, 2 runs (77 atoms): 18 to 269 s each on 16 vCPUs (AMD EPYC).", "a search for a fragment's poses with the learned potential PET-MAD (68 atoms): 106 s on 16 vCPUs (AMD EPYC).", "a search for a fragment's poses among spectators with the learned potential PET-MAD (81 atoms): 605 s on 16 vCPUs (AMD EPYC).", "r²SCAN+rVV10 single point on a slab, with a search for lower electronic states (77 atoms): 161 s on 16 vCPUs (AMD EPYC).", "optB88-vdW single point on a slab, with a search for lower electronic states (77 atoms): 42 s on 16 vCPUs (AMD EPYC).", "RPBE single point on a slab, with a search for lower electronic states (77 atoms): 32 s on 16 vCPUs (AMD EPYC)."]}